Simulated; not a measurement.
{"subject": "Diffusion of the Si interstitial along the coincidence interface of C54 TiSi2(001) with two sheets of graphene", "series": ["Interstitials diffusing along the coincidence interface of C54 TiSi2(001) with two sheets of graphene, in which the moving element changes", "Diffusion of the Si interstitial along interfaces of TiSi2 (C54), in which the liner or cap changes"], "method": "Plane-wave PAW r²SCAN+rVV10, at a cutoff of 390 eV, with no spin–orbit coupling, zero-point energy, tunnelling or entropy. The periodic cell has 111 sites and one defect, 8.2 Å from its images. Its size is fixed, as are the atoms at its second interface, 16.0 Å away through the TiSi2 and 6.6 Å on the other side. The sheets were kept from sliding as a whole. The perfect crystal's cell has 96 sites, and meshes that are about as dense. A learned potential proposed the defect's forms and the hops between them, some of several atoms at once, from 4.5 Å into the TiSi2, where heights are negative, to 1.0 Å beyond the interface. An optimiser of ours then relaxed on r²SCAN+rVV10's forces the forms that might be lowest, and the forms and saddles of the lowest routes, aiming at 0.03 eV/Å, on 6 k-points and with a Gaussian smearing of 0.25 eV. Those runs had no spin. For some lesser hop it found only a path that stays under the route's top, and no saddle. Hops in which atoms pass from site to site in a ring round the cell, or that take an antisite about half its width from the rest of the defect, were left out. Each relaxed hop was traced from end to end, in steps that move no atom by more than about 1 Å, so a short one may have no points but its ends and its top. No frequencies were calculated. Each energy is a single point on 41 k-points, with a search for lower electronic states, extrapolated from a smearing of 0.15 eV. There the program solves a few k-points and interpolates to the rest, and the search's trials take a coarser mesh. The other methods are such single points on r²SCAN+rVV10's deciding structures, on 41 k-points, scaled to their own volume of TiSi2: rev-vdW-DF2 (390 eV, lengths × 1.0059) and RPBE+D4 (390 eV, lengths × 0.9936). Lengths, charges and moments are r²SCAN+rVV10's. A route is a chain of hops that carries the defect on without end, at least partly along the named direction, and its migration barrier is its highest point over that defect's lowest form. Forms with Si on the other element's site, beside an extra atom of that, were sought too, and a barrier counts from one if it's lowest. Hops to them weren't sought systematically, though any that turned up count, and that atom wasn't followed away. The clean interface has the crystal's composition, and a strongly bound defect may mean that a real one doesn't. Each migration barrier counts from the lowest state in its own cell, so where the interface binds the mover it can have a higher one than the crystal and still carry more.", "known_errors": "In random cases without a gap, a second search, twice as hard and on another potential, changed the easiest direction's value by 0.03 eV on average (2% of the mean value), and by over 0.1 eV in 4 of 32, and the other direction's by 0.02 eV on average (1% of the mean value), and by over 0.1 eV in 3 of 32. In tests, mostly of metals' grain boundaries, a new search in a cell of about twice the area changed the easiest direction's value by 0.15 eV on average (8% of the mean value), and by over 0.1 eV in 7 of 12, and the other direction's by 0.13 eV on average (6% of the mean value), and by over 0.1 eV in 3 of 11. One ordered boundary or interface at 0 K isn't a real one, which is more disordered and has many routes.", "lab_check": "This sort missed its lab check, of activation energies along wires' interfaces. Differences between liners or caps were off by 0.39 eV, or 128% of their measured size. Real liners and caps are often amorphous, and ours are crystals.", "clean_interface": {"method": "r²SCAN+rVV10", "surface_cells_of_wire_and_partner": [1, 4], "angle_between_their_shortest_lattice_vectors_deg": 0.1, "wire_strain_percent": 0, "partner_principal_strains_percent": [-2.8, -3.4], "wire_thickness_A": 16.0, "partner_thickness_A": 6.6, "wire_atoms_in_a_full_layer": 9, "wire_atoms_added_at_the_interface": 0, "wires_outer_layers": [{"atoms": 1, "spacing_from_the_partners_first_layer_A": 2.15}, {"atoms": 8, "spacing_from_the_partners_first_layer_A": 3.26}], "pairs_across_the_interface": {"Si-C": {"shortest_A": 3.19}, "Ti-C": {"shortest_A": 2.44, "within_2.83_A": {"pairs_per_nm2": 10.2, "mean_A": 2.48}}}, "work_of_parting_one_layer_within_the_wire_J_m2": 3.76, "found_by": "learned potentials' searches over translations and the number of the wire's formula units, with the lowest forms relaxed in r²SCAN+rVV10. The orientation and termination were chosen, and the interface was kept sharp.", "antisites": "The clean interface already has Si on a site of the crystal's Ti (2.0 Å from the plane). Sites here are named by their atoms in the clean cell. So a guest or vacancy in such an atom's place is really on the other sublattice, and its binding includes that antisite's removal, while the other element in its place restores the crystal's order."}, "doubts": ["Some of these results are doubtful; see the notes after them."], "in_the_perfect_crystal": [{"defect": "the Si interstitial", "searched": {"PET-MAD": {"starts": 142, "forms": 4, "paths": 317}, "r²SCAN+rVV10": {"forms": 2, "paths": 1, "further_tops_looked_at": 4}}, "forms": [{"form": "A", "atoms_between_sites": ["Si", "Si"], "Si_atom_farthest_off_a_site": {"neighbours_A": {"Si": [2.24, 2.24, 2.25, 2.4], "Ti": [2.46, 2.59, 2.63, 2.72]}, "next_atom_beyond_those_A": 3.02, "Voronoi_volume_A3": 12.2, "from_the_nearest_Si_site_A": 1.21, "Bader_charge_e": -0.82}, "host_atoms_well_off_their_sites": 2, "over_the_lowest_form_eV": {"r²SCAN+rVV10": 0.0}}, {"form": "B", "atoms_between_sites": ["Si"], "Si_atom_farthest_off_a_site": {"neighbours_A": {"Si": [2.19, 2.19, 2.24, 2.25], "Ti": [2.56, 2.57, 2.63, 2.63]}, "next_atom_beyond_those_A": 3.05, "Voronoi_volume_A3": 11.4, "from_the_nearest_Si_site_A": 1.69}, "host_atoms_well_off_their_sites": 1, "over_the_lowest_form_eV": {"r²SCAN+rVV10": 0.15}}], "main_hops": [{"hop": 1, "between_forms": ["A", "A"], "atoms_that_move_A": [["Si", 1.11], ["Si", 1.11]], "Si_at_the_top": {"neighbours_A": {"Si": [2.24, 2.28, 2.36, 2.6], "Ti": [2.44, 2.54, 2.6, 2.69]}, "next_atom_beyond_those_A": 3.04, "Voronoi_volume_A3": 12.8, "Bader_charge_e": -0.73}, "top_over_its_two_ends_eV": {"r²SCAN+rVV10": [0.07, 0.07]}, "top_over_the_lowest_form_eV": {"r²SCAN+rVV10": 0.07}}], "lowest_route_in_any_direction": {"hops_in_a_repeat": 2, "repeat_A": 4.77, "highest_hop": 1, "migration_barrier_eV": {"r²SCAN+rVV10": 0.07, "rev-vdW-DF2": 0.08, "RPBE+D4": 0.13}}}], "at_the_interface": [{"defect": "the Si interstitial", "searched": {"PET-MAD": {"starts": 353, "forms": 28, "paths": 315}, "r²SCAN+rVV10": {"forms": 8, "paths": 7, "further_tops_looked_at": 14}}, "forms": [{"form": "A", "atoms_between_sites": ["Si"], "Si_atom_farthest_off_a_site": {"height_A": -1.1, "neighbours_A": {"Si": [2.32, 2.36, 2.37]}, "next_atom_beyond_those_A": 2.71, "Voronoi_volume_A3": 17.3, "from_the_nearest_Si_site_A": 2.2, "Bader_charge_e": -0.14}, "host_atoms_well_off_their_sites": 1, "over_the_lowest_form_eV": {"r²SCAN+rVV10": 0.0}}, {"form": "B", "atoms_between_sites": ["Si", "Ti"], "Si_atom_farthest_off_a_site": {"height_A": -1.11, "neighbours_A": {"Si": [2.34, 2.36, 2.37]}, "next_atom_beyond_those_A": 2.71, "Voronoi_volume_A3": 17.2, "from_the_nearest_Si_site_A": 2.08, "Bader_charge_e": -0.18}, "host_atoms_well_off_their_sites": 2, "over_the_lowest_form_eV": {"r²SCAN+rVV10": 0.09}}, {"form": "C", "atoms_between_sites": ["Si", "Si"], "Si_atom_farthest_off_a_site": {"height_A": -2.08, "neighbours_A": {"Si": [2.26, 2.39, 2.41, 2.42, 2.47], "Ti": [2.58, 2.73, 2.88]}, "next_atom_beyond_those_A": 3.7, "Voronoi_volume_A3": 15.4, "from_the_nearest_Si_site_A": 1.6, "Bader_charge_e": -0.56}, "host_atoms_well_off_their_sites": 1, "over_the_lowest_form_eV": {"r²SCAN+rVV10": 0.1}}, {"form": "D", "atoms_between_sites": ["Si", "Si"], "Si_atom_farthest_off_a_site": {"height_A": -2.39, "neighbours_A": {"Si": [2.28, 2.31, 2.32, 2.59, 2.63], "Ti": [2.42, 2.58, 2.63, 2.68]}, "next_atom_beyond_those_A": 3.57, "Voronoi_volume_A3": 12.2, "from_the_nearest_Si_site_A": 1.48, "Bader_charge_e": -0.74}, "host_atoms_well_off_their_sites": 2, "over_the_lowest_form_eV": {"r²SCAN+rVV10": 0.61}}, {"form": "E", "atoms_between_sites": ["Si"], "Si_atom_farthest_off_a_site": {"height_A": -0.64, "neighbours_A": {"Si": [2.26, 2.3, 2.33]}, "next_atom_beyond_those_A": 2.63, "Voronoi_volume_A3": 16.5, "from_the_nearest_Si_site_A": 1.91, "Bader_charge_e": -0.09}, "host_atoms_well_off_their_sites": 1, "over_the_lowest_form_eV": {"r²SCAN+rVV10": 0.83}}, {"form": "F", "atoms_between_sites": ["Si"], "Si_atom_farthest_off_a_site": {"height_A": -0.64, "neighbours_A": {"Si": [2.24, 2.28, 2.34], "Ti": [2.53], "C": [2.71, 2.78]}, "next_atom_beyond_those_A": 2.84, "Voronoi_volume_A3": 15.5, "from_the_nearest_Si_site_A": 1.97}, "host_atoms_well_off_their_sites": 1, "over_the_lowest_form_eV": {"r²SCAN+rVV10": 0.89}}, {"form": "G", "atoms_between_sites": ["Si", "Si"], "Si_atom_farthest_off_a_site": {"height_A": -2.25, "neighbours_A": {"Si": [2.23, 2.25, 2.25, 2.38, 2.48], "Ti": [2.5, 2.76, 2.8]}, "next_atom_beyond_those_A": 3.57, "Voronoi_volume_A3": 12.9, "from_the_nearest_Si_site_A": 1.65}, "host_atoms_well_off_their_sites": 1, "over_the_lowest_form_eV": {"r²SCAN+rVV10": 0.91}}, {"form": "H", "atoms_between_sites": ["Si", "Si", "Si"], "Si_atom_farthest_off_a_site": {"height_A": -2.23, "neighbours_A": {"Si": [2.24, 2.25, 2.26, 2.4, 2.49], "Ti": [2.56, 2.73, 2.84]}, "next_atom_beyond_those_A": 3.44, "Voronoi_volume_A3": 13.1, "from_the_nearest_Si_site_A": 1.56}, "host_atoms_well_off_their_sites": 2, "over_the_lowest_form_eV": {"r²SCAN+rVV10": 1.11}}], "main_hops": [{"hop": 1, "between_forms": ["A", "C"], "atoms_that_move_A": [["Si", 1.83]], "Si_at_the_top": {"height_A": -1.52, "neighbours_A": {"Si": [2.34, 2.35, 2.37]}, "next_atom_beyond_those_A": 2.74, "Voronoi_volume_A3": 16.8, "Bader_charge_e": -0.29}, "top_over_its_two_ends_eV": {"r²SCAN+rVV10": [0.31, 0.21]}, "top_over_the_lowest_form_eV": {"r²SCAN+rVV10": 0.31}}, {"hop": 2, "between_forms": ["H", "C"], "atoms_that_move_A": [["Si", 1.55], ["Si", 1.51], ["Si", 1.4]], "Si_at_the_top": {"height_A": -0.84, "neighbours_A": {"Si": [2.23, 2.29], "Ti": [2.41]}, "next_atom_beyond_those_A": 2.66, "Voronoi_volume_A3": 15.5}, "top_over_its_two_ends_eV": {"r²SCAN+rVV10": [0.02, 1.02]}, "top_over_the_lowest_form_eV": {"r²SCAN+rVV10": 1.13}}, {"hop": 3, "between_forms": ["A", "H"], "atoms_that_move_A": [["Si", 2.07], ["Si", 1.68]], "Si_at_the_top": {"height_A": -1.1, "neighbours_A": {"Si": [2.24, 2.57, 2.87], "Ti": [2.39, 2.72]}, "next_atom_beyond_those_A": 3.04, "Voronoi_volume_A3": 18.1}, "top_over_its_two_ends_eV": {"r²SCAN+rVV10": [1.29, 0.18]}, "top_over_the_lowest_form_eV": {"r²SCAN+rVV10": 1.29}}, {"hop": 4, "between_forms": ["H", "G"], "atoms_that_move_A": [["Si", 2.0], ["Si", 1.68], ["Si", 1.5], ["Si", 0.96], ["Si", 0.94]], "Si_at_the_top": {"height_A": -0.45, "neighbours_A": {"Si": [2.22, 2.23]}, "next_atom_beyond_those_A": 2.47, "Voronoi_volume_A3": 15.9}, "top_over_its_two_ends_eV": {"r²SCAN+rVV10": [0.45, 0.65]}, "top_over_the_lowest_form_eV": {"r²SCAN+rVV10": 1.56}}], "lowest_route_along_[110]": {"hops_in_a_repeat": 3, "repeat_A": {"[110]": 7.14, "the normal to [110]": 4.13}, "highest_hop": 4, "migration_barrier_eV": {"r²SCAN+rVV10": 1.56, "rev-vdW-DF2": 1.48, "RPBE+D4": 1.65}}, "lowest_route_along_the_normal_to_[110]": {"hops_in_a_repeat": 3, "repeat_A": {"[110]": 0.04, "the normal to [110]": 8.25}, "highest_hop": 3, "migration_barrier_eV": {"r²SCAN+rVV10": 1.29, "rev-vdW-DF2": 1.2, "RPBE+D4": 1.41}}}], "result": {"in the perfect crystal": {"migration_barrier_eV": {"r²SCAN+rVV10": 0.07, "rev-vdW-DF2": 0.08, "RPBE+D4": 0.13}}, "along [110]": {"migration_barrier_eV": {"r²SCAN+rVV10": 1.56, "rev-vdW-DF2": 1.48, "RPBE+D4": 1.65}}, "along the normal to [110]": {"migration_barrier_eV": {"r²SCAN+rVV10": 1.29, "rev-vdW-DF2": 1.2, "RPBE+D4": 1.41}}, "segregation_energy_eV_negative_if_bound": {"r²SCAN+rVV10": -1.61, "rev-vdW-DF2": -1.66, "RPBE+D4": -1.92}, "easiest_top_over_the_lowest_state_in_the_perfect_crystal_eV": {"r²SCAN+rVV10": -0.32, "rev-vdW-DF2": -0.46, "RPBE+D4": -0.51}, "easiest_direction_less_the_perfect_crystal_eV": {"r²SCAN+rVV10": 1.22, "rev-vdW-DF2": 1.12, "RPBE+D4": 1.28}, "agreement": "The methods agree on the sign. In r²SCAN+rVV10, rev-vdW-DF2 and RPBE+D4 the migration barrier is higher along the interface. They span 0.16 eV, or 12% of the largest.", "with_the_segregation_energy_counted": {"about": "That difference plus the segregation energy is the change in the activation energy of the flux that this defect carries, while it's dilute and in equilibrium with the perfect crystal. A strongly bound one soon fills its sites, and then gains less. Another defect may carry more.", "easiest_direction_less_the_perfect_crystal_eV": {"r²SCAN+rVV10": -0.39, "rev-vdW-DF2": -0.54, "RPBE+D4": -0.64}, "agreement": "The methods agree on the sign. In r²SCAN+rVV10, rev-vdW-DF2 and RPBE+D4 that flux has a lower activation energy along the interface. They span 0.25 eV, or 39% of the largest."}, "log10_rates": {"about": "The common logarithm of (kT/h) exp(−E/kT), per second, with that migration barrier as E. The prefactor is assumed, and entropies and correlation are left out, so it may be off by a few powers of ten. It's for a defect that is already there.", "at_100_C": {"easiest direction": {"r²SCAN+rVV10": -4.5, "rev-vdW-DF2": -3.3, "RPBE+D4": -6.2, "spread": 2.9}, "perfect crystal": {"r²SCAN+rVV10": 11.9, "rev-vdW-DF2": 11.8, "RPBE+D4": 11.1, "spread": 0.8}}, "at_400_C": {"easiest direction": {"r²SCAN+rVV10": 3.5, "rev-vdW-DF2": 4.2, "RPBE+D4": 2.6, "spread": 1.6}, "perfect crystal": {"r²SCAN+rVV10": 12.6, "rev-vdW-DF2": 12.5, "RPBE+D4": 12.2, "spread": 0.4}}}}, "structures": {"of": "the Si interstitial, at the interface, relaxed in r²SCAN+rVV10", "cell_A": [[7.103, 4.1253, 0.0], [-7.1453, 4.1253, 0.0], [0.7723, -0.3913, 22.6461]], "interface_at_z_A": 11.32, "symbols": "Ti Ti Ti C C C C C C C C C C C C C C C C C C C C C C C C Si Si Si Si Si Si Ti Ti Ti Ti Ti Ti Ti Ti Ti Ti Ti Ti Ti Ti Ti Ti Ti Ti C C C C C C C C C C C C C C C C C C C C C C C C Si Si Si Si Si Si Si Si Si Si Si Si Si Si Si Si Si Si Si Si Si Si Si Si Si Si Si Si Si Si Si Si Si Si Si Si Si", "lowest_form_A": [[5.09, 2.51, 19.55], [2.7, 6.63, 19.55], [0.35, 2.51, 19.55], [5.11, 3.87, 16.16], [3.92, 3.18, 16.2], [3.93, 1.81, 16.22], [2.75, 1.12, 16.25], [2.74, 3.87, 16.24], [1.55, 3.18, 16.24], [1.56, 1.81, 16.23], [0.37, 1.12, 16.19], [7.48, 3.87, 16.18], [6.3, 3.18, 16.14], [1.54, 5.94, 16.24], [0.35, 5.25, 16.19], [0.36, 3.87, 16.21], [-0.83, 3.18, 16.19], [-0.82, 1.81, 16.18], [5.1, 5.25, 16.18], [-0.84, 5.93, 16.16], [-2.02, 5.25, 16.19], [-2.02, 3.87, 16.21], [-3.2, 3.18, 16.25], [3.91, 5.93, 16.24], [2.73, 5.25, 16.25], [-4.39, 3.87, 16.27], [1.53, 7.31, 16.24], [-1.91, 3.84, 19.6], [0.21, 5.31, 19.6], [2.84, 3.84, 19.6], [4.98, 5.29, 19.6], [7.57, 3.85, 19.59], [2.6, 1.17, 19.6], [-3.23, 4.56, 21.65], [1.52, 4.57, 21.65], [6.27, 4.56, 21.66], [-1.62, 4.95, 1.17], [3.13, 4.95, 1.17], [0.77, 0.83, 1.17], [-2.8, 2.88, 3.27], [1.94, 2.89, 3.27], [-0.45, 7.01, 3.29], [-0.43, 2.88, 5.4], [4.33, 2.89, 5.4], [1.93, 7.01, 5.4], [5.48, 4.9, 7.57], [-4.0, 4.96, 7.5], [0.76, 4.93, 7.6], [0.83, 0.89, 9.7], [-1.64, 4.86, 9.68], [5.03, 3.95, 10.79], [3.9, 4.55, 12.95], [2.72, 5.23, 13.13], [2.73, 2.48, 12.99], [1.54, 3.17, 13.09], [1.54, 4.54, 13.19], [0.34, 5.23, 13.14], [0.36, 2.48, 12.98], [-0.83, 3.17, 12.99], [6.29, 4.54, 12.77], [5.09, 5.24, 12.85], [0.34, 6.6, 13.04], [-0.84, 7.29, 12.84], [-0.84, 4.54, 13.02], [-2.03, 5.22, 12.91], [-2.02, 2.49, 12.94], [-3.2, 3.17, 13.04], [-2.04, 6.6, 12.82], [3.91, 3.17, 12.88], [-3.21, 4.54, 12.98], [-4.4, 5.24, 12.99], [2.71, 6.61, 13.12], [1.52, 7.29, 13.07], [-5.59, 4.54, 12.95], [0.38, 1.11, 12.84], [-0.86, 3.16, 21.7], [-0.85, 5.96, 21.7], [3.89, 3.17, 21.7], [3.9, 5.96, 21.7], [1.49, 7.3, 21.69], [1.55, 1.84, 21.7], [-1.57, 2.2, 1.17], [0.72, 3.58, 1.16], [3.18, 2.21, 1.17], [5.47, 3.57, 1.17], [0.78, 6.34, 1.16], [-4.03, 3.57, 1.16], [-0.45, 1.49, 3.28], [-0.4, 4.28, 3.28], [-2.85, 5.61, 3.29], [4.35, 4.28, 3.28], [1.9, 5.62, 3.28], [-5.15, 4.28, 3.28], [6.69, 4.28, 5.41], [1.91, 1.5, 5.37], [-2.75, 4.26, 5.39], [-0.43, 5.61, 5.42], [1.97, 4.3, 5.4], [4.27, 5.6, 5.41], [-6.3, 3.72, 7.46], [0.76, 2.23, 7.52], [-1.62, 3.46, 7.58], [-1.7, 6.17, 7.46], [3.03, 3.4, 7.47], [-3.88, 2.38, 7.49], [-4.01, 3.8, 9.78], [-1.57, 2.19, 9.77], [0.57, 3.33, 9.7], [3.26, 2.12, 9.74], [-0.43, 7.02, 9.28], [1.13, 5.52, 10.22], [3.22, 4.95, 9.27]], "top_of_the_easiest_route_A": [[5.09, 2.51, 19.55], [2.7, 6.63, 19.55], [0.35, 2.51, 19.55], [5.11, 3.87, 16.16], [3.92, 3.18, 16.2], [3.93, 1.81, 16.22], [2.75, 1.12, 16.25], [2.74, 3.87, 16.24], [1.55, 3.18, 16.24], [1.56, 1.81, 16.23], [0.37, 1.12, 16.19], [7.48, 3.87, 16.18], [6.3, 3.18, 16.14], [1.54, 5.94, 16.24], [0.35, 5.25, 16.19], [0.36, 3.87, 16.21], [-0.83, 3.18, 16.19], [-0.82, 1.81, 16.18], [5.1, 5.25, 16.18], [-0.84, 5.93, 16.16], [-2.02, 5.25, 16.19], [-2.02, 3.87, 16.21], [-3.2, 3.18, 16.25], [3.91, 5.93, 16.24], [2.73, 5.25, 16.25], [-4.39, 3.87, 16.27], [1.53, 7.31, 16.24], [-1.91, 3.84, 19.6], [0.21, 5.31, 19.6], [2.84, 3.84, 19.6], [4.98, 5.29, 19.6], [7.57, 3.85, 19.59], [2.6, 1.17, 19.6], [-3.23, 4.56, 21.65], [1.52, 4.57, 21.65], [6.27, 4.57, 21.66], [-1.65, 4.96, 1.16], [3.1, 4.96, 1.16], [0.75, 0.83, 1.16], [-2.84, 2.89, 3.27], [1.91, 2.89, 3.25], [-0.48, 7.01, 3.28], [-0.48, 2.9, 5.38], [4.29, 2.89, 5.38], [1.88, 7.02, 5.37], [5.43, 4.94, 7.58], [-4.04, 5.0, 7.56], [0.7, 4.95, 7.57], [0.8, 0.83, 9.69], [-1.8, 4.87, 9.58], [5.08, 3.88, 10.74], [3.89, 4.54, 12.9], [2.7, 5.23, 13.06], [2.72, 2.48, 13.09], [1.53, 3.16, 13.12], [1.53, 4.54, 13.16], [0.33, 5.23, 13.16], [0.35, 2.48, 13.01], [-0.84, 3.17, 13.05], [6.28, 4.54, 12.75], [5.08, 5.24, 12.8], [0.33, 6.6, 13.04], [-0.86, 7.28, 12.88], [-0.85, 4.54, 13.14], [-2.04, 5.22, 13.09], [-2.03, 2.49, 12.95], [-3.22, 3.17, 13.06], [-2.05, 6.6, 12.94], [3.9, 3.16, 12.94], [-3.22, 4.54, 13.12], [-4.42, 5.23, 13.12], [2.7, 6.6, 13.08], [1.51, 7.29, 13.06], [-5.6, 4.54, 13.02], [0.37, 1.11, 12.87], [-0.87, 3.17, 21.7], [-0.85, 5.96, 21.7], [3.88, 3.17, 21.7], [3.9, 5.96, 21.69], [1.49, 7.3, 21.69], [1.54, 1.84, 21.7], [-1.6, 2.21, 1.17], [0.69, 3.58, 1.16], [3.15, 2.21, 1.15], [5.45, 3.57, 1.16], [0.75, 6.34, 1.16], [-4.06, 3.58, 1.16], [-0.48, 1.5, 3.27], [-0.44, 4.29, 3.27], [-2.89, 5.62, 3.27], [4.32, 4.28, 3.27], [1.87, 5.63, 3.26], [-5.18, 4.3, 3.27], [6.66, 4.28, 5.41], [1.89, 1.53, 5.39], [-2.82, 4.29, 5.4], [-0.51, 5.62, 5.42], [1.88, 4.29, 5.36], [4.25, 5.61, 5.38], [-6.36, 3.61, 7.48], [0.57, 2.07, 7.45], [-1.68, 3.51, 7.52], [-1.69, 6.3, 7.51], [3.13, 3.76, 7.36], [-3.94, 2.34, 7.44], [-4.17, 3.55, 9.71], [-1.37, 2.31, 9.72], [1.83, 3.08, 9.11], [3.24, 1.71, 10.22], [-0.21, 6.8, 9.42], [0.46, 4.46, 10.23], [3.43, 5.28, 9.5]]}, "notes_on_the_results": {"doubts": ["For the Si interstitial, at the interface: in RPBE+D4, the program warns that its dispersion energy at its lowest form may not compare with other structures'.", "For the Si interstitial, at the interface: in RPBE+D4, the program warns that its dispersion energy at its highest point along [110] may not compare with other structures'.", "For the Si interstitial, at the interface: its highest hop along [110] moves 5 atoms at once, by 7.1 Å in all, in a cell only 8.2 Å wide, so its barrier may depend on that width.", "For the Si interstitial, at the interface: in RPBE+D4, the program warns that its dispersion energy at its highest point along the normal to [110] may not compare with other structures'."]}, "run_times": ["r²SCAN+rVV10 stresses of the perfect crystal, for its lattice, in the DFT code (6 atoms): 131 s on 16 vCPUs (AMD EPYC).", "search for forms and paths on the learned potential PET-MAD (112 atoms): 5,030 s on 16 vCPUs (AMD EPYC).", "r²SCAN+rVV10 relaxations of forms, paths and saddles in the DFT code, 24 runs (97 to 112 atoms): 36 to 2,130 s each on 8 vCPUs (AMD EPYC, Intel Xeon).", "search for forms and paths on the learned potential PET-MAD, 9 runs (97 to 112 atoms): 2 to 1,841 s each on 8 vCPUs (AMD EPYC).", "r²SCAN+rVV10 single point, with a search for lower electronic states, in the DFT code, 17 runs (96 to 112 atoms): 269 to 1,392 s each on 8 vCPUs (AMD EPYC, AMD EPYC 9755, Intel Xeon).", "rev-vdW-DF2 stresses of the perfect crystal, for its lattice, in the DFT code (6 atoms): 64 s on 16 vCPUs (AMD EPYC).", "rev-vdW-DF2 single point, with a search for lower electronic states, in the DFT code, 7 runs (96 to 112 atoms): 180 to 560 s each on 8 vCPUs (AMD EPYC, Intel Xeon).", "RPBE+D4 stresses of the perfect crystal, for its lattice, in the DFT code (6 atoms): 67 s on 16 vCPUs (AMD EPYC).", "RPBE+D4 single point, with a search for lower electronic states, in the DFT code, 7 runs (96 to 112 atoms): 155 to 302 s each on 8 vCPUs (AMD EPYC, Intel Xeon)."]}